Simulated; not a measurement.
{"series": "Selective deposition: HfI₄ [hafnium tetraiodide] on a layer of each inhibitor on amorphous HfO₂ with 6.7 OH per nm²", "what_changes": "the inhibitor", "about": "These values are gathered from the members' own records, and the series may have further members that aren't given here. A pair of members is compared in the methods that have both. The methods disagree on it if two put it in opposite orders, each by more than any stated margin, and it's otherwise too close to tell if one is within that margin. Signs are counted likewise. A percentage is null where the mean size is within the margin. Agreement between methods doesn't show that they're right.", "quantities": [{"quantity": "the whole precursor's adsorption energy on the full layer, in eV", "methods_and_checks": ["Plane-wave PAW DFT on slabs in the DFT code. Learned potentials proposed the structures, r²SCAN+rVV10 converged them, and any other method is a single point on those. Energies have no zero-point terms. Each member has the fastest of its searched reactions, by transition-state theory at 250 °C and 10 Pa, so the sort can change along the series. A product can fall back until its by-product leaves, or until a further step uses it up, which is assumed to take a second. An H atom that splits off an arriving molecule on a metal is assumed not to return. The layer is one packing in a small periodic cell, on an ideal slab, and a missing molecule repeats in every cell. A real layer has a range of gaps, and boundaries and dirt, and can spread aside to make room. A co-reactant can also change it, as by hydrolysing a silane's remaining ligands. So these numbers don't say whether a real film grows. No barrier in a layer has been checked against a measurement. Forty cases on layers were searched again, from another seed and with twice the effort. In r²SCAN+rVV10, 76 bound states moved by 0.06 eV on average (5% of the binding), and three were lower by 0.2 to 0.9 eV. 126 reactions' tops moved by 0.15 eV (13% of their mean distance from the gas's level): 12 were lower by 0.2 to 1.3 eV, and 14 higher by 0.2 to 1.0. So the fastest rate at 250 °C moved over a hundredfold on 17 of 75 faces. Both searches share their potentials and their rules for sites, and can miss the same path. These are calculated steps on ideal slabs, and no forecast of whether or where a film grows, even where the methods agree. A rule that we built on such steps called 22 of 50 published cases of selective deposition rightly (44%), where always saying “no selectivity” gets 25."], "members": [{"member": "AcOH [acetic acid]", "r²SCAN+rVV10": -1.68, "rev-vdW-DF2": -1.45, "optB88-vdW": -1.67, "HSE06-D3(BJ)": -1.92, "ωB97M-V": -1.87}, {"member": "BuPO₃H₂ [butylphosphonic acid]", "r²SCAN+rVV10": -0.61, "rev-vdW-DF2": -0.53, "optB88-vdW": -0.8, "HSE06-D3(BJ)": -0.85, "ωB97M-V": -0.74}, {"member": "BuSH [butanethiol]", "r²SCAN+rVV10": -1.23, "rev-vdW-DF2": -0.96, "optB88-vdW": -1.25, "HSE06-D3(BJ)": -1.68, "ωB97M-V": -1.56}, {"member": "Hacac [acetylacetone (enol)]", "r²SCAN+rVV10": -0.56, "rev-vdW-DF2": -0.49, "optB88-vdW": -0.74, "HSE06-D3(BJ)": -0.82, "ωB97M-V": -0.67}, {"member": "Si(nPr)(OMe)₃ [trimethoxy(propyl)silane]", "r²SCAN+rVV10": -0.54, "rev-vdW-DF2": -0.48, "optB88-vdW": -0.74, "HSE06-D3(BJ)": -0.78, "ωB97M-V": -0.66}, {"member": "SiMe₂(NMe₂)₂ [bis(dimethylamino)dimethylsilane]", "r²SCAN+rVV10": -0.61, "rev-vdW-DF2": -0.51, "optB88-vdW": -0.78, "HSE06-D3(BJ)": -0.98, "ωB97M-V": -0.74}, {"member": "SiMe₃(NMe₂) [(dimethylamino)trimethylsilane]", "r²SCAN+rVV10": -0.94, "rev-vdW-DF2": -0.54, "optB88-vdW": -0.92, "HSE06-D3(BJ)": -1.57, "ωB97M-V": -1.46}, {"member": "aniline", "r²SCAN+rVV10": -0.58, "rev-vdW-DF2": -0.49, "optB88-vdW": -0.73, "HSE06-D3(BJ)": -0.84, "ωB97M-V": -0.72}]}, {"quantity": "the energy of the fastest reaction's top on the full layer, from the reactants, in eV"}, {"quantity": "the whole precursor's adsorption energy on the layer with one molecule missing, in eV", "methods_and_checks": ["Plane-wave PAW DFT on slabs in the DFT code. Learned potentials proposed the structures, r²SCAN+rVV10 converged them, and any other method is a single point on those. Energies have no zero-point terms. Each member has the fastest of its searched reactions, by transition-state theory at 250 °C and 10 Pa, so the sort can change along the series. A product can fall back until its by-product leaves, or until a further step uses it up, which is assumed to take a second. An H atom that splits off an arriving molecule on a metal is assumed not to return. The layer is one packing in a small periodic cell, on an ideal slab, and a missing molecule repeats in every cell. A real layer has a range of gaps, and boundaries and dirt, and can spread aside to make room. A co-reactant can also change it, as by hydrolysing a silane's remaining ligands. So these numbers don't say whether a real film grows. No barrier in a layer has been checked against a measurement. Forty cases on layers were searched again, from another seed and with twice the effort. In r²SCAN+rVV10, 76 bound states moved by 0.06 eV on average (5% of the binding), and three were lower by 0.2 to 0.9 eV. 126 reactions' tops moved by 0.15 eV (13% of their mean distance from the gas's level): 12 were lower by 0.2 to 1.3 eV, and 14 higher by 0.2 to 1.0. So the fastest rate at 250 °C moved over a hundredfold on 17 of 75 faces. Both searches share their potentials and their rules for sites, and can miss the same path. These are calculated steps on ideal slabs, and no forecast of whether or where a film grows, even where the methods agree. A rule that we built on such steps called 22 of 50 published cases of selective deposition rightly (44%), where always saying “no selectivity” gets 25."], "members": [{"member": "AcOH [acetic acid]", "r²SCAN+rVV10": -1.61, "rev-vdW-DF2": -1.24, "optB88-vdW": -1.53, "HSE06-D3(BJ)": -1.88, "ωB97M-V": -1.97}, {"member": "BuPO₃H₂ [butylphosphonic acid]", "r²SCAN+rVV10": -1.53, "rev-vdW-DF2": -1.28, "optB88-vdW": -1.55, "HSE06-D3(BJ)": -2.03, "ωB97M-V": -1.87}, {"member": "BuSH [butanethiol]", "r²SCAN+rVV10": -1.59, "rev-vdW-DF2": -1.32, "optB88-vdW": -1.59, "HSE06-D3(BJ)": -2.02, "ωB97M-V": -1.88}, {"member": "Hacac [acetylacetone (enol)]", "r²SCAN+rVV10": -1.38, "rev-vdW-DF2": -0.95, "optB88-vdW": -1.31, "HSE06-D3(BJ)": -2.11, "ωB97M-V": -1.88}, {"member": "Si(nPr)(OMe)₃ [trimethoxy(propyl)silane]", "r²SCAN+rVV10": -1.37, "rev-vdW-DF2": -1.17, "optB88-vdW": -1.54, "HSE06-D3(BJ)": -1.87, "ωB97M-V": -1.72}, {"member": "SiMe₂(NMe₂)₂ [bis(dimethylamino)dimethylsilane]", "r²SCAN+rVV10": -1.33, "rev-vdW-DF2": -1.06, "optB88-vdW": -1.38, "HSE06-D3(BJ)": -1.91, "ωB97M-V": -1.57}, {"member": "SiMe₃(NMe₂) [(dimethylamino)trimethylsilane]", "note": "It binds more strongly beyond a barrier to its entry.", "r²SCAN+rVV10": -1.38, "rev-vdW-DF2": -0.95, "optB88-vdW": -1.26, "HSE06-D3(BJ)": -1.97, "ωB97M-V": -1.86}, {"member": "aniline", "r²SCAN+rVV10": -0.69, "rev-vdW-DF2": -0.55, "optB88-vdW": -0.87, "HSE06-D3(BJ)": -1.1, "ωB97M-V": -0.91}]}, {"quantity": "the energy of the fastest reaction's top on the layer with one molecule missing, from the reactants, in eV"}]}